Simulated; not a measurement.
{"material": "Fm-3m PbTe(100) on Fm-3m CaO(100)", "family": "junctions of semiconductors and insulators", "design": {"substrate": "CaO", "film": "PbTe", "fit": 1}, "method": "One abrupt interface between two stoichiometric slabs in vacuum, at 0 K, with the film strained to the substrate. Indices are on the axes of each space group's standard setting. Each crystal was relaxed beforehand in r²SCAN+rVV10 in VASP. The learned potential PET-MAD ranked its faces and endings, and with D3 chose the arrangement, and but for magnetic metals and some other magnets set the film's thinning and inner displacements and each slab's far face, which DFT holds as they are. r²SCAN+rVV10 in our DFT code (PAW, 480 eV, dipole correction) relaxed up to 6 Å on each side of the interface, and the same atoms of each slab alone, for up to three pairs of endings. The values are those of the pair with the highest work of separation less the cost of its two cuts, which is the potential's less what the bare slabs gain in DFT. Band edges are those of the unstrained bulk crystals in HSE06, plus any spin–orbit shift, lined up by the atoms' potentials in each slab's middle, and followed to the interface along any field there. The spin–orbit shifts of PbTe are HSE06's own, on that build. They're how far the whole zone's edges move, against the mean potential, when the coupling is turned on.", "check_against_measurements": {"summary": "The valence offsets were compared with published measurements on 103 pairs, whatever face was measured, and the conduction offsets on 40, many of them derived from measured gaps. They were 0.91 and 0.93 eV off (root mean square). Half of the valence offsets were within 0.38 eV, but 19 missed by over 1 eV, and the worst by 3.9 eV. Sorted afterwards, those with a face that is said to be made neutral by a partly filled plane, or with a warning of a field, did no better than predicting no change, and those with a gap of over 6 eV were about 1.2 eV off. The work and the dipole are unchecked. About a fifth of the library was added after this comparison: most of its magnets, ordered alloys and semimetals, every crystal of over 24 atoms, and those with Pr, Nd or a noble gas.", "properties": {"valence offset": {"bar": "missed, with a mean error in a change of 0.92 eV, against a bar of 0.35 and 1.76 for predicting no change", "least_change_taken_as_resolved": "0.95 eV"}, "conduction offset": {"bar": "missed, with a mean error in a change of 0.70 eV, against a bar of 0.35 and 1.42 for predicting no change", "least_change_taken_as_resolved": "0.95 eV"}}}, "known_limit": "Our DFT code often warns that a k-mesh, which is shifted off Γ, lacks the crystal's symmetry. For 107 bulk crystals with that warning, the HSE06 gaps were within 0.1 eV of VASP's. Its effect on the slabs is untested.", "warnings": ["Nothing tests how far the two crystals would react in time, or whether this interface could be grown. Other faces, endings or oxygen contents can give very different values."], "caution": "Some of these results are doubtful; see the notes after them.", "substrate": {"formula": "CaO", "space_group": "Fm-3m", "lattice_lengths_A": [4.793, 4.793, 4.793], "face": "(100)", "cells_in_the_ending": 1, "outer_planes_before_relaxing": "CaO, CaO at 2.4 Å", "on_the_relaxed_bare_face": "each element's outermost atom lies at a depth of 0.0 Å for Ca and 0.0 Å for O", "hse06_gap_eV": 5.31, "r2scan_rvv10_gap_without_spin_orbit_coupling_eV": 4.16, "spin_orbit_coupling_included": false, "bare_ionisation_energy_eV": 5.2, "bare_electron_affinity_eV": -0.12}, "film": {"formula": "PbTe", "space_group": "Fm-3m", "lattice_lengths_A": [6.508, 6.508, 6.508], "face": "(100)", "cells_in_the_ending": 1, "outer_planes_before_relaxing": "PbTe, PbTe at 3.3 Å", "on_the_relaxed_bare_face": "each element's outermost atom lies at a depth of 0.0 Å for Te and 0.1 Å for Pb", "note": "The lattice lengths are the unstrained crystal's, and the bare levels the strained film's.", "hse06_gap_eV": 0.2, "r2scan_rvv10_gap_without_spin_orbit_coupling_eV": 1.03, "spin_orbit_coupling_included": true, "bare_ionisation_energy_eV": 4.83, "bare_electron_affinity_eV": 4.63}, "fit": "1 cell of PbTe(100) on 2 of CaO(100), with [01-1] along [001], in 23.0 Å² and 46 atoms; the film is strained by +4.2% and +4.2% in the plane and −0.7% along its normal", "values": {"valence_offset_eV": 1.72, "conduction_offset_eV": -3.39, "work_of_separation_J_per_m2": 0.49, "shortest_distance_across_A": 2.95, "interface_dipole_eV": 1.35, "alignment": "straddling (type I), with the lower conduction edge in PbTe and the higher valence edge in PbTe"}, "standard_errors": {}, "definitions": {"valence_offset_eV": "The film's valence edge less the substrate's.", "conduction_offset_eV": "The film's conduction edge less the substrate's.", "work_of_separation_J_per_m2": "The energy to part the interface into two relaxed slabs, with the film still strained.", "shortest_distance_across_A": "The shortest distance between an atom of the substrate and one of the film.", "interface_dipole_eV": "How far joining raises the film's levels against the substrate's, from where a common vacuum level puts them."}, "search": ["the learned potential PET-MAD, with D3's dispersion, relaxed 32 placings, and has a work of separation of 0.50 J/m² for this one", "CaO ends, before relaxing and in one cell of its face, in CaO, CaO at 2.4 Å", "PbTe ends, before relaxing and in one cell of its face, in PbTe, PbTe at 3.3 Å"], "other_endings": [], "bonding": "shortest distance across 2.95 Å (Pb–O, the film's atom first); contacts within 1.17 times their covalent radii and 0.7 Å of both atoms' shortest: Te–Ca 4.4 per nm² at 3.46 Å, Pb–Ca 4.4 per nm² at 3.63 Å", "structure": {"cell_A": [[3.389, 3.389, 0.0], [-3.389, 3.389, 0.0], [0.0, 0.0, 53.76]], "symbols": "Ca O Ca O Ca O Ca O Ca O Ca O Ca O Ca O Ca O Ca O Ca O Ca O Ca O Ca O Ca O Ca O Pb Te Pb Te Pb Te Pb Te Pb Te Pb Te Pb Te", "substrate_atoms": 32, "positions_from_the_learned_potential_A": [[-1.69, 5.08, 7.25], [-0.0, 6.78, 7.28], [0.0, 6.78, 9.62], [1.69, 1.69, 9.63], [1.69, 1.69, 12.01], [0.0, 0.0, 12.01], [0.0, 0.0, 14.4], [1.69, 1.69, 14.4], [1.69, 1.69, 16.8], [0.0, 0.0, 16.8], [-0.0, 0.0, 19.2], [1.69, 1.69, 19.2], [-1.69, 5.09, 21.58], [-3.38, 3.4, 21.58], [-3.38, 3.39, 23.98], [1.72, 1.72, 23.82], [1.7, 5.08, 7.25], [-0.0, 3.39, 7.28], [0.0, 3.39, 9.62], [1.69, 5.08, 9.63], [1.69, 5.08, 12.01], [0.0, 3.39, 12.01], [0.0, 3.39, 14.4], [1.69, 5.08, 14.4], [1.69, 5.08, 16.8], [0.0, 3.39, 16.8], [-0.0, 3.39, 19.2], [1.69, 5.08, 19.2], [1.69, 5.08, 21.6], [-0.0, 3.39, 21.59], [-0.01, 3.38, 23.98], [1.69, 5.07, 24.0], [1.18, 4.58, 46.38], [-2.25, 4.3, 46.51], [-2.22, 4.43, 43.42], [1.13, 4.32, 43.35], [1.15, 4.44, 39.99], [-2.24, 4.44, 39.99], [-2.24, 4.44, 36.76], [1.15, 4.44, 36.76], [1.15, 4.44, 33.53], [-2.24, 4.44, 33.53], [-2.28, 4.34, 30.24], [1.12, 4.48, 30.16], [1.4, 4.75, 27.03], [-2.27, 4.45, 27.05]], "relaxed_positions_A": [[-1.69, 5.08, 7.25], [-0.0, 6.78, 7.28], [0.0, 6.78, 9.62], [1.69, 1.69, 9.63], [1.69, 1.69, 12.01], [0.0, 0.0, 12.01], [0.0, 0.0, 14.4], [1.69, 1.69, 14.4], [1.69, 1.69, 16.8], [0.0, 0.0, 16.8], [0.0, 0.0, 19.2], [1.69, 1.69, 19.2], [-1.69, 5.08, 21.57], [-3.39, 3.39, 21.6], [-3.39, 3.39, 23.98], [1.71, 1.72, 23.82], [1.7, 5.08, 7.25], [-0.0, 3.39, 7.28], [0.0, 3.39, 9.62], [1.69, 5.08, 9.63], [1.69, 5.08, 12.01], [0.0, 3.39, 12.01], [0.0, 3.39, 14.4], [1.69, 5.08, 14.4], [1.69, 5.08, 16.8], [0.0, 3.39, 16.8], [0.0, 3.39, 19.2], [1.69, 5.08, 19.2], [1.69, 5.08, 21.59], [-0.01, 3.38, 21.6], [-0.01, 3.37, 23.97], [1.68, 5.06, 24.06], [1.17, 4.61, 46.3], [-2.26, 4.33, 46.42], [-2.22, 4.46, 43.34], [1.13, 4.35, 43.26], [1.15, 4.46, 39.9], [-2.24, 4.46, 39.9], [-2.24, 4.46, 36.67], [1.15, 4.46, 36.67], [1.15, 4.46, 33.44], [-2.24, 4.46, 33.44], [-2.3, 4.32, 30.19], [1.15, 4.47, 30.15], [1.44, 4.79, 26.98], [-2.21, 4.51, 27.04]], "largest_force_eV_per_A": 0.026}, "notes_on_the_results": {"warnings": ["In the slab of PbTe, the elements' potentials have shifted from the bulk's by amounts that differ by 0.31 eV, and their mean places its edges.", "Spin–orbit coupling may close or invert PbTe's gap, so its edges may be out by a few tenths of an eV.", "The comparison with measurements had no search of the whole zone, and took every spin–orbit shift from r²SCAN, so it doesn't test how the edges of PbTe are found here."]}, "run_times": ["structure search with the learned potential PET-MAD and D3 (46 atoms): 74 s on 16 vCPUs (AMD EPYC).", "r²SCAN+rVV10 potentials and edges of a bulk crystal in our DFT code, 2 runs (2 atoms): 4 to 8 s each on 16 vCPUs (AMD EPYC, Intel Xeon).", "HSE06 band edges of a bulk crystal in our DFT code, 2 runs (2 atoms): 7 to 9 s each on 16 vCPUs (AMD EPYC).", "r²SCAN+rVV10 relaxation of a slab in our DFT code, 3 runs (14 to 46 atoms): 28 to 177 s each on 16 vCPUs (AMD EPYC, Intel Xeon).", "r²SCAN+rVV10 single point of a slab in our DFT code, 3 runs (14 to 46 atoms): 15 to 121 s each on 16 vCPUs (AMD EPYC).", "HSE06 band edges of CaO, at listed points and over the zone, in our DFT code (2 atoms): 11 s on 16 vCPUs (AMD EPYC).", "HSE06 band edges of PbTe, at listed points and over the zone, in our DFT code (2 atoms): 8 s on 16 vCPUs (AMD EPYC).", "HSE06 band edges of PbTe over the zone, without and with spin–orbit coupling, each started from r²SCAN, in our DFT code (2 atoms): 23 s on 16 vCPUs (Intel Xeon)."]}